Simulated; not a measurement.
{"series": "The 180° wall on (010), with the tetragonal pattern kept and the polar layers in register, moving so that each oxygen stays within its own tetrahedron of cations, with Al in place of a cation paired with a vacancy of O, with a charge of +1, at (0, 0, 0) and (0.25, −0.25, −0.25) of the non-polar parent's cell, in a supercell of 216 sites", "what_changes": "the crystal", "about": "These values are gathered from the members' own records, and the series may have further members that aren't given here. A pair of members is compared in the methods that have both. The methods disagree on it if two put it in opposite orders, each by more than any stated margin, and it's otherwise too close to tell if one is within that margin. Signs are counted likewise. A percentage is null where the mean size is within the margin. Agreement between methods doesn't show that they're right.", "quantities": [{"quantity": "the defect's binding energy to the wall, in eV", "methods_and_checks": ["Plane-wave PAW DFT at 0 K in the DFT code. The structures are r²SCAN+rVV10's, and the other methods are single points on those, scaled to their own lattices. No measured binding energy was found. In cells of 1.5 to 2.25 times the area, those of 54 cases in wurtzites changed on average by 7% of their mean size (one more took another form), three in PbTiO₃ by 27% and nine in HfO₂ by 23%."], "members": [{"member": "HfO₂", "r²SCAN+rVV10": 0.34, "r²SCAN": 0.26, "PBEsol": 0.291, "LDA": 0.329, "HSE06": 0.234}, {"member": "Hf₀.₅Zr₀.₅O₂ (ordered, in planes that alternate along c)", "note": "From 2 of its places all or part of the flat wall leant or moved, as it relaxed or in the search for lower forms. At its lowest place the wall is partway through a step. Holding it there costs more for a larger area, so the binding depends on the defects' spacing.", "r²SCAN+rVV10": 0.279, "r²SCAN": 0.316, "PBEsol": 0.239, "LDA": 0.265, "HSE06": 0.351}], "agreement": {"margin": 0.02, "all methods": {"on_each_member's_sign": {"agree": 2, "disagree": 0}, "on_each_pair's_order": {"agree": 0, "disagree": 1}}, "r²SCAN against r²SCAN+rVV10": {"on_each_member's_sign": {"agree": 2, "disagree": 0}, "on_each_pair's_order": {"agree": 0, "disagree": 1}, "mean_difference": -0.0215, "mean_absolute_difference_as_percent_of_the_mean_size": 18.9, "mean_absolute_difference_in_changes_between_members_as_percent_of_their_mean_size": 191.8}, "PBEsol against r²SCAN+rVV10": {"on_each_member's_sign": {"agree": 2, "disagree": 0}, "on_each_pair's_order": {"agree": 1, "disagree": 0}, "mean_difference": -0.0445, "mean_absolute_difference_as_percent_of_the_mean_size": 14.4, "mean_absolute_difference_in_changes_between_members_as_percent_of_their_mean_size": 14.8}, "LDA against r²SCAN+rVV10": {"on_each_member's_sign": {"agree": 2, "disagree": 0}, "on_each_pair's_order": {"agree": 1, "disagree": 0}, "mean_difference": -0.0125, "mean_absolute_difference_as_percent_of_the_mean_size": 4.0, "mean_absolute_difference_in_changes_between_members_as_percent_of_their_mean_size": 4.9}, "HSE06 against r²SCAN+rVV10": {"on_each_member's_sign": {"agree": 2, "disagree": 0}, "on_each_pair's_order": {"agree": 0, "disagree": 1}, "mean_difference": -0.017, "mean_absolute_difference_as_percent_of_the_mean_size": 28.8, "mean_absolute_difference_in_changes_between_members_as_percent_of_their_mean_size": 291.8}}}, {"quantity": "the highest climb to pass the defect, in the harder direction, less the clean wall's barrier, in eV", "methods_and_checks": ["Plane-wave PAW DFT at 0 K in the DFT code. The structures are r²SCAN+rVV10's, and the other methods are single points on those, scaled to their own lattices. These barriers are for a periodic cell, and none has been checked against a measurement. In AlN eight defects' effects on one changed by 100% of their mean size, on average, in a cell of twice the area."], "members": [{"member": "HfO₂", "note": "Switching carries one part of the defect along, and a wall that leaves it behind wasn't calculated. The LDA's value may leave out a well halfway through the step.", "r²SCAN+rVV10": 0.397, "r²SCAN": 0.401, "PBEsol": 0.327, "LDA": 0.362, "HSE06": 0.416}, {"member": "Hf₀.₅Zr₀.₅O₂ (ordered, in planes that alternate along c)", "note": "From 2 of its places all or part of the flat wall leant or moved, as it relaxed or in the search for lower forms. At its lowest place the wall is partway through a step. Holding it there costs more for a larger area, so the binding depends on the defects' spacing. Switching carries one part of the defect along, and a wall that leaves it behind wasn't calculated. The LDA's value may leave out a well halfway through the step.", "r²SCAN+rVV10": 0.418, "r²SCAN": 0.45, "PBEsol": 0.31, "LDA": 0.339, "HSE06": 0.447}], "agreement": {"margin": 0.02, "all methods": {"on_each_member's_sign": {"agree": 2, "disagree": 0}, "on_each_pair's_order": {"agree": 0, "disagree": 1}}, "r²SCAN against r²SCAN+rVV10": {"on_each_member's_sign": {"agree": 2, "disagree": 0}, "on_each_pair's_order": {"agree": 1, "disagree": 0}, "mean_difference": 0.018, "mean_absolute_difference_as_percent_of_the_mean_size": 4.4, "mean_absolute_difference_in_changes_between_members_as_percent_of_their_mean_size": 133.3}, "PBEsol against r²SCAN+rVV10": {"on_each_member's_sign": {"agree": 2, "disagree": 0}, "on_each_pair's_order": {"agree": 0, "disagree": 0, "too_close_to_tell": 1}, "mean_difference": -0.089, "mean_absolute_difference_as_percent_of_the_mean_size": 21.8, "mean_absolute_difference_in_changes_between_members_as_percent_of_their_mean_size": 181.0}, "LDA against r²SCAN+rVV10": {"on_each_member's_sign": {"agree": 2, "disagree": 0}, "on_each_pair's_order": {"agree": 0, "disagree": 1}, "mean_difference": -0.057, "mean_absolute_difference_as_percent_of_the_mean_size": 14.0, "mean_absolute_difference_in_changes_between_members_as_percent_of_their_mean_size": 209.5}, "HSE06 against r²SCAN+rVV10": {"on_each_member's_sign": {"agree": 2, "disagree": 0}, "on_each_pair's_order": {"agree": 1, "disagree": 0}, "mean_difference": 0.024, "mean_absolute_difference_as_percent_of_the_mean_size": 5.9, "mean_absolute_difference_in_changes_between_members_as_percent_of_their_mean_size": 47.6}}}]}